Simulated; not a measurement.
{"formula": "Bi2Cu3O8", "space_group": "P2_1/c", "property": "plasma frequency and Fermi velocity", "method": {"name": "r²SCAN+U (U = 3 eV on Cu)", "program": "The DFT code and BoltzTraP2 26.3.1", "known_error": "In our tests on 28 metals, its plasma frequencies missed the measured ones by 13% in the median and were mostly too high, most of all in the magnets Fe and FeSn, at 1.7 and 2.6 times the measured."}, "notes": ["BoltzTraP2 interpolated the bands from 528 irreducible k-points. The sums over the Fermi surface are at 300 K, without spin–orbit coupling. The plasma frequency is Drude's, unscreened. All electrons are taken to have one mean free path λ, which isn't calculated. Correlations that make electrons heavier are left out."], "caution": "The crystal's structure or ground state is in some doubt; see the notes after the results.", "values": {"plasma_frequency_eV": 1.86, "rms_fermi_velocity_1e5_m_per_s": 2.23, "resistivity_times_mean_free_path_1e-16_ohm_m2": 33.6, "lowest_plasma_frequency_eV": 1.17, "highest_plasma_frequency_eV": 2.53, "resistivity_times_mean_free_path_along_best_axis_1e-16_ohm_m2": 18.5, "resistivity_times_mean_free_path_along_worst_axis_1e-16_ohm_m2": 74.6}, "structure": {"cell": {"a": 5.567, "b": 11.413, "c": 5.479, "beta": 110.61}, "sites": [["Bi", "4e", 0.2842, 0.0985, 0.5794], ["Cu", "2a", 0, 0, 0], ["Cu", "4e", 0.2397, 0.7389, 0.2646], ["O", "4e", -0.0007, 0.2463, 0.5684], ["O", "4e", 0.1261, 0.5418, 0.2464], ["O", "4e", 0.3197, 0.5078, 0.7603], ["O", "4e", 0.4796, 0.7517, 0.0965]], "relaxed_in": "r²SCAN+U (U = 3 eV on Cu)", "starting_structure": "a guess, made by putting other elements into another crystal's structure, and relaxing or resizing it with learned potentials"}, "ground_state": {"method": "r²SCAN+U", "program": "dft", "energy_above_hull_meV_per_atom": 131, "magnetic_order": "none"}, "notes_on_the_results": {"notes": ["The plasma frequency is 2.53 eV at 5° from [101], 1.59 along b and 1.17 at 6° from [10−1], with a root mean square of 1.86. On their own k-mesh, these sums have 0.33 states per eV and atom at the Fermi level.", "The resistivity times λ is 18.5 × 10⁻¹⁶ Ω m² at 4° from [101], 45.5 along b and 74.6 at 5° from [10−1], with a harmonic mean of 33.6.", "The remaining notes are on the crystal's structure and ground state.", "Learned potentials relaxed some other structures of this formula and put them higher, and DFT didn't calculate them, so one may still be lower.", "The crystal comes out as a metal with its U, which suits insulators: a U favours moments, and an order of charges or orbitals that would open a gap can be missed."]}, "run_times": {"this_property": ["r²SCAN+U single point with band energies, 5 runs (26 atoms, 288 k-points): from 40 s (bands at 86 k-points) to 86 s (bands at 528 k-points) on 16 vCPUs (AMD EPYC), summing to 5.5 min.", "BoltzTraP2, band interpolation and Boltzmann transport, 3 runs (26 atoms, 6 bands): from 2 s (86 irreducible k-points) to 3 s (528 irreducible k-points) on 4 vCPUs (AMD EPYC), summing to 8 s.", "Together these used 88 vCPU-minutes."]}}